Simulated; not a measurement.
{"material": "amorphous Si₇₆Al₂₄ oxynitride with 32% N", "family": "silicate, aluminate and oxynitride glasses", "design": {"Al": 24, "Mg": 0, "Sr": 0, "La": 0, "Y": 0, "Sc": 0, "Ta": 0, "Ti": 0, "nitrogen": 32}, "nominal_atomic_percent": {"Si": 29.0, "Al": 9.16, "O": 42.05, "N": 19.79}, "method": "One small cell of this glass, which a learned potential quenched from the melt. r²SCAN in the DFT code relaxed the atoms without spin, in a cell whose volume the potential had set, and HSE06 was run on the result. A gap lies between a cell's highest filled and lowest empty levels at Γ, so tail and defect states count. The formation energy is from the elements' crystals and O₂ and N₂ molecules, with no correction. The quench is many orders of magnitude faster than any real melt's, and the glass has no hydrogen or pores, so a deposited film may be denser or lighter. This composition may crystallise, unmix or lose nitrogen when it is really melted.", "check_against_measurements": "None of these values has been checked against measurements.", "atoms_in_the_cell": {"Al": 7, "N": 15, "O": 32, "Si": 22}, "shows_crystalline_order": false, "formation_energy_ev_per_atom": -2.267, "r2scan_gap_ev": 4.04, "hse06_gap_ev": 4.991, "relaxation": {"converged": true, "steps": 6, "energy_change_ev": -0.097, "largest_force_left_ev_per_angstrom": 0.015}, "structure_from_the_learned_potential": {"cubic_cell_side_angstrom": 9.843, "positions_angstrom": {"Al": [[7.667, 2.894, 0.424], [2.434, 9.719, 4.782], [0.647, 2.398, 7.697], [4.402, 3.094, 0.765], [1.623, 7.615, 3.423], [3.302, 2.554, 5.652], [6.39, 9.064, 8.831]], "N": [[1.051, 1.362, 1.982], [3.837, 8.661, 7.963], [0.8, 0.823, 4.71], [3.588, 0.759, 5.884], [6.107, 0.168, 7.316], [7.716, 0.631, 5.074], [5.91, 9.361, 0.759], [1.986, 7.97, 5.176], [8.131, 8.512, 8.735], [1.085, 8.59, 7.913], [9.089, 0.936, 7.179], [3.818, 1.478, 1.495], [9.326, 3.939, 7.842], [7.689, 7.199, 1.426], [4.071, 5.718, 7.546]], "O": [[8.773, 1.538, 0.11], [6.073, 2.272, 0.985], [6.97, 3.929, 9.091], [2.458, 9.335, 0.366], [9.755, 7.465, 3.2], [9.308, 8.534, 6.1], [7.12, 2.718, 6.764], [7.27, 2.898, 3.638], [4.327, 4.613, 1.613], [9.708, 8.961, 0.89], [1.785, 4.928, 8.832], [8.343, 0.682, 2.542], [3.908, 3.355, 8.986], [0.53, 6.198, 6.872], [5.764, 7.275, 9.312], [8.178, 5.392, 3.59], [9.593, 6.378, 9.465], [6.758, 5.189, 6.808], [7.117, 7.675, 3.956], [0.001, 3.298, 3.752], [8.541, 3.857, 1.536], [5.0, 8.478, 5.262], [3.478, 6.739, 0.235], [5.184, 5.959, 4.875], [2.527, 2.626, 4.074], [4.567, 3.695, 5.972], [1.766, 1.2, 8.4], [2.18, 3.317, 6.933], [5.072, 7.135, 2.389], [2.571, 9.238, 2.981], [5.821, 0.696, 3.176], [2.517, 6.363, 2.669]], "Si": [[5.187, 5.129, 6.303], [7.266, 1.274, 3.604], [1.001, 7.677, 6.44], [4.198, 7.061, 8.646], [4.632, 9.492, 6.56], [8.844, 7.701, 0.226], [9.441, 0.69, 1.332], [8.272, 6.917, 3.047], [7.591, 4.011, 7.625], [3.065, 4.308, 8.028], [1.091, 2.103, 3.581], [9.33, 9.175, 7.812], [8.467, 3.889, 3.121], [6.107, 7.733, 1.128], [2.497, 0.466, 1.666], [7.304, 1.154, 6.654], [5.381, 0.871, 1.611], [5.585, 7.372, 4.268], [3.732, 6.079, 1.71], [9.308, 0.291, 5.483], [2.352, 9.524, 8.596], [0.319, 5.377, 8.289]]}}, "structure_relaxed_by_dft": {"cubic_cell_side_angstrom": 9.843, "positions_angstrom": {"Al": [[7.667, 2.907, 0.423], [2.426, 9.705, 4.782], [0.653, 2.399, 7.689], [4.389, 3.099, 0.782], [1.628, 7.606, 3.424], [3.315, 2.56, 5.624], [6.388, 9.082, 8.836]], "N": [[1.033, 1.363, 1.973], [3.828, 8.662, 7.965], [0.8, 0.803, 4.697], [3.592, 0.758, 5.86], [6.097, 0.195, 7.327], [7.713, 0.676, 5.075], [5.899, 9.367, 0.765], [2.003, 7.951, 5.178], [8.13, 8.503, 8.73], [1.074, 8.604, 7.902], [9.084, 0.931, 7.154], [3.807, 1.472, 1.497], [9.335, 3.945, 7.856], [7.694, 7.192, 1.421], [4.094, 5.697, 7.546]], "O": [[8.726, 1.512, 0.105], [6.07, 2.277, 0.99], [6.968, 3.948, 9.091], [2.437, 9.328, 0.366], [9.75, 7.484, 3.206], [9.309, 8.523, 6.096], [7.128, 2.727, 6.773], [7.237, 2.916, 3.632], [4.329, 4.623, 1.629], [9.694, 8.961, 0.897], [1.802, 4.919, 8.85], [8.337, 0.727, 2.541], [3.908, 3.344, 8.996], [0.547, 6.197, 6.89], [5.768, 7.276, 9.317], [8.196, 5.393, 3.602], [9.62, 6.381, 9.484], [6.772, 5.195, 6.809], [7.129, 7.676, 3.948], [9.815, 3.276, 3.779], [8.548, 3.846, 1.543], [5.03, 8.458, 5.288], [3.48, 6.736, 0.226], [5.196, 5.935, 4.864], [2.517, 2.626, 4.05], [4.617, 3.664, 5.961], [1.766, 1.206, 8.399], [2.212, 3.316, 6.924], [5.076, 7.138, 2.394], [2.557, 9.233, 2.976], [5.804, 0.724, 3.178], [2.51, 6.353, 2.655]], "Si": [[5.209, 5.107, 6.297], [7.251, 1.295, 3.595], [1.003, 7.67, 6.437], [4.206, 7.054, 8.642], [4.626, 9.5, 6.564], [8.852, 7.702, 0.218], [9.418, 0.691, 1.325], [8.28, 6.907, 3.044], [7.599, 4.021, 7.633], [3.073, 4.291, 8.036], [1.071, 2.105, 3.579], [9.313, 9.172, 7.788], [8.459, 3.879, 3.121], [6.108, 7.74, 1.138], [2.477, 0.468, 1.663], [7.319, 1.169, 6.665], [5.375, 0.888, 1.611], [5.603, 7.356, 4.286], [3.726, 6.081, 1.703], [9.301, 0.283, 5.46], [2.332, 9.528, 8.601], [0.342, 5.376, 8.305]]}}, "run_times": ["a learned potential's quench at 7 K/ps in LAMMPS, 4 melts to a run, 4 runs (401 atoms): 4,653 to 4,740 s each on 4 vCPUs (AMD EPYC).", "a learned potential's quench of 6 small cells in LAMMPS (81 atoms): 264 s on 4 vCPUs (AMD EPYC).", "r²SCAN relaxation, 6 runs (76 to 81 atoms): 21 to 48 s each on 16 vCPUs (AMD EPYC, Intel Xeon).", "r²SCAN single point, 6 runs (76 to 81 atoms): 9 to 17 s each on 16 vCPUs (AMD EPYC, Intel Xeon).", "HSE06 single point, 6 runs (76 to 81 atoms): 11 to 28 s each on 16 vCPUs (AMD EPYC, Intel Xeon)."]}